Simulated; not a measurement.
{"subject": "Diffusion of Zn along the coincidence interface of Cu(111) with β-Si3N4(0001)", "series": ["Solutes and the host's own atoms diffusing along the coincidence interface of Cu(111) with β-Si3N4(0001), in which the moving element changes", "Diffusion of Zn along interfaces of Cu (fcc), in which the liner or cap changes"], "method": "Plane-wave PAW r²SCAN, at a cutoff of 510 eV, with no spin–orbit coupling, zero-point energy, tunnelling or entropy. The periodic cell has 116 sites and one defect, 7.6 Å from its images. Its size is fixed, as are the atoms at its second interface, 14.0 Å away through the Cu and 11.9 Å on the other side. The perfect crystal's cell has 108 sites, and meshes that are about as dense. A learned potential proposed the defect's forms and the hops between them, some of several atoms at once, from 4.5 Å into the Cu, where heights are negative, to 1.0 Å beyond the interface. The guest wasn't tried on the sites of the Si3N4 or inside that, where it may lie lower. An optimiser of ours then relaxed on r²SCAN's forces the forms that might be lowest, and the forms and saddles of the lowest routes, aiming at 0.03 eV/Å, on 6 k-points and with a Gaussian smearing of 0.25 eV. Those runs had no spin. It passed by those of the host's hops that the potential, corrected by the case's DFT results, put about 0.3 eV or more under their route's top. For some lesser hop it found only a path that stays under the route's top, and no saddle. Hops in which atoms pass from site to site in a ring round the cell were left out. Each relaxed hop was traced from end to end, in steps that move no atom by more than about 1 Å, so a short one may have no points but its ends and its top. No frequencies were calculated. Each energy is a single point on 42 k-points, with a search for lower electronic states, extrapolated from a smearing of 0.15 eV. There the program solves a few k-points and interpolates to the rest, and the search's trials take a coarser mesh. The other methods are such single points on r²SCAN's deciding structures, on 42 k-points, scaled to their own volume of Cu: PBEsol (480 eV, lengths × 0.9964) and RPBE (480 eV, lengths × 1.0269). Lengths, charges and moments are r²SCAN's. A route is a chain of hops that carries Zn on without end, at least partly along the named direction, and its migration barrier is its highest point over that defect's lowest form. A guest and its vacancy or extra atom travel together, within about half the cell's width, so routes on which they part are left out. Each activation energy counts from the lowest state in its own cell, so where the interface binds the mover it can have a higher one than the crystal and still carry more. An activation energy adds the cost of forming that defect from the lowest state of Zn in the same cell, with the host's atoms taken from or given to the perfect crystal.", "known_errors": "In random cases without a gap, a second search, twice as hard and on another potential, changed the easiest direction's value by 0.03 eV on average (2% of the mean value), and by over 0.1 eV in 4 of 32, and the other direction's by 0.02 eV on average (1% of the mean value), and by over 0.1 eV in 3 of 32. In tests, mostly of metals' grain boundaries, a new search in a cell of about twice the area changed the easiest direction's value by 0.15 eV on average (8% of the mean value), and by over 0.1 eV in 7 of 12, and the other direction's by 0.13 eV on average (6% of the mean value), and by over 0.1 eV in 3 of 11. One ordered boundary or interface at 0 K isn't a real one, which is more disordered and has many routes.", "lab_check": "This sort missed its lab check, of activation energies along wires' interfaces. Differences between liners or caps were off by 0.39 eV, or 128% of their measured size. Real liners and caps are often amorphous, and ours are crystals.", "clean_interface": {"method": "r²SCAN", "surface_cells_of_wire_and_partner": [9, 1], "angle_between_their_shortest_lattice_vectors_deg": 0.0, "wire_strain_percent": 0, "partner_principal_strains_percent": [-0.3, -0.3], "wire_thickness_A": 14.0, "partner_thickness_A": 11.8, "wire_atoms_in_a_full_layer": 9, "wire_atoms_added_at_the_interface": -3, "wires_outer_layers": [{"atoms": 6, "spacing_from_the_partners_first_layer_A": 1.36}], "pairs_across_the_interface": {"Cu-N": {"shortest_A": 2.0, "within_2.44_A": {"pairs_per_nm2": 12.0, "mean_A": 2.01}}, "Cu-Si": {"shortest_A": 2.43, "within_2.92_A": {"pairs_per_nm2": 12.0, "mean_A": 2.51}}}, "work_of_parting_one_layer_within_the_wire_J_m2": 2.68, "found_by": "learned potentials' searches over translations and the number of the wire's atoms, with the lowest forms relaxed in r²SCAN. The orientation and termination were chosen, and the interface was kept sharp."}, "doubts": ["Some of these results are doubtful; see the notes after them."], "in_the_perfect_crystal": [{"defect": "Zn on a site", "searched": {"PET-MAD": {"starts": 5, "forms": 1}, "r²SCAN": {"forms": 1}}, "forms": [{"form": "A", "Zn": {"neighbours_A": {"Cu": [2.54, 2.54, 2.54, 2.54, 2.54, 2.54, 2.54, 2.54, 2.54, 2.55, 2.55, 2.55]}, "next_atom_beyond_those_A": 3.58, "Voronoi_volume_A3": 11.6, "from_the_nearest_Cu_site_A": 0.0, "Bader_charge_e": 0.24}, "over_the_lowest_form_eV": {"r²SCAN": 0.0}}], "lowest_form_over_the_lowest_state_of_Zn_here_eV": {"r²SCAN": 0.0, "PBEsol": 0.0, "RPBE": 0.0}}, {"defect": "Zn in place of Cu, with one Cu vacancy", "searched": {"PET-MAD": {"starts": 20, "forms": 8, "paths": 21}, "r²SCAN": {"forms": 8, "paths": 2, "further_tops_looked_at": 9}}, "forms": [{"form": "A", "Zn": {"neighbours_A": {"Cu": [2.5, 2.51, 2.51, 2.51, 2.53, 2.53, 2.56, 2.56, 2.57, 2.57, 2.6]}, "next_atom_beyond_those_A": 3.5, "Voronoi_volume_A3": 12.6, "from_the_nearest_Cu_site_A": 0.07, "Bader_charge_e": 0.24}, "emptiest_Cu_site_before_it_was_emptied": {"neighbours_A": {"Cu": [2.53, 2.53, 2.53, 2.53, 2.53, 2.53, 2.53, 2.53, 2.53, 2.53, 2.53, 2.53]}, "next_atom_beyond_those_A": 3.58, "Voronoi_volume_A3": 11.4}, "nearest_atom_to_that_site_now_A": 2.46, "Zn_to_that_A": 2.46, "over_the_lowest_form_eV": {"r²SCAN": 0.0}}, {"form": "B", "Zn": {"neighbours_A": {"Cu": [2.54, 2.54, 2.54, 2.54, 2.54, 2.54, 2.55, 2.55, 2.55, 2.55, 2.55, 2.55]}, "next_atom_beyond_those_A": 3.58, "Voronoi_volume_A3": 11.7, "from_the_nearest_Cu_site_A": 0.0, "Bader_charge_e": 0.24}, "emptiest_Cu_site_before_it_was_emptied": {"neighbours_A": {"Cu": [2.53, 2.53, 2.53, 2.53, 2.53, 2.53, 2.53, 2.53, 2.53, 2.53, 2.53, 2.53]}, "next_atom_beyond_those_A": 3.58, "Voronoi_volume_A3": 11.4}, "nearest_atom_to_that_site_now_A": 2.49, "Zn_to_that_A": 7.58, "over_the_lowest_form_eV": {"r²SCAN": 0.06}}, {"form": "C", "Zn": {"neighbours_A": {"Cu": [2.53, 2.54, 2.54, 2.54, 2.54, 2.54, 2.55, 2.55, 2.55, 2.55, 2.55, 2.55]}, "next_atom_beyond_those_A": 3.57, "Voronoi_volume_A3": 11.7, "from_the_nearest_Cu_site_A": 0.01, "Bader_charge_e": 0.24}, "emptiest_Cu_site_before_it_was_emptied": {"neighbours_A": {"Cu": [2.53, 2.53, 2.53, 2.53, 2.53, 2.53, 2.53, 2.53, 2.53, 2.53, 2.53, 2.53]}, "next_atom_beyond_those_A": 3.58, "Voronoi_volume_A3": 11.4}, "nearest_atom_to_that_site_now_A": 2.49, "Zn_to_that_A": 4.37, "over_the_lowest_form_eV": {"r²SCAN": 0.07}}], "lowest_form_over_the_lowest_state_of_Zn_here_eV": {"r²SCAN": 1.09, "PBEsol": 1.19, "RPBE": 0.95}, "main_hops": [{"hop": 1, "between_forms": ["A", "A"], "atoms_that_move_A": [["Zn", 2.39]], "Zn_at_the_top": {"neighbours_A": {"Cu": [2.34, 2.35, 2.35, 2.35, 2.73, 2.73, 2.74, 2.74]}, "next_atom_beyond_those_A": 3.32, "Voronoi_volume_A3": 14.5, "Bader_charge_e": 0.32}, "top_over_its_two_ends_eV": {"r²SCAN": [0.59, 0.59]}, "top_over_the_lowest_form_eV": {"r²SCAN": 0.59}}, {"hop": 2, "between_forms": ["A", "C"], "atoms_that_move_A": [["Cu", 2.46]], "Cu_at_the_top": {"neighbours_A": {"Cu": [2.33, 2.34, 2.34, 2.34, 2.72, 2.72, 2.72, 2.72]}, "next_atom_beyond_those_A": 3.27, "Voronoi_volume_A3": 14.4, "Bader_charge_e": 0.08}, "top_over_its_two_ends_eV": {"r²SCAN": [0.81, 0.74]}, "top_over_the_lowest_form_eV": {"r²SCAN": 0.81}}], "lowest_route_in_any_direction": {"hops_in_a_repeat": 7, "repeat_A": 2.53, "highest_hop": 2, "migration_barrier_eV": {"r²SCAN": 0.81, "PBEsol": 0.83, "RPBE": 0.7}}}, {"defect": "Zn as an interstitial, or on a site beside an interstitial Cu atom", "not_calculated": "The learned potential put this defect's forms, and any routes that it found, over 1 eV above another's."}], "at_the_interface": [{"defect": "Zn on a site", "searched": {"PET-MAD": {"starts": 21, "forms": 5}, "r²SCAN": {"forms": 4}}, "forms": [{"form": "A", "Zn": {"height_A": -2.71, "neighbours_A": {"Cu": [2.5, 2.52, 2.52, 2.52, 2.52, 2.54, 2.54, 2.56, 2.56, 2.57]}, "next_atom_beyond_those_A": 3.45, "Voronoi_volume_A3": 13.4, "from_the_nearest_Cu_site_A": 0.05, "Bader_charge_e": 0.24}, "over_the_lowest_form_eV": {"r²SCAN": 0.0}}, {"form": "B", "Zn": {"height_A": -0.71, "neighbours_A": {"N": [2.03]}, "next_atom_beyond_those_A": 2.45, "Voronoi_volume_A3": 13.1, "from_the_nearest_Cu_site_A": 0.08, "Bader_charge_e": 0.52}, "over_the_lowest_form_eV": {"r²SCAN": 0.06}}, {"form": "C", "Zn": {"height_A": -2.67, "neighbours_A": {"Cu": [2.42, 2.52, 2.52, 2.54, 2.56, 2.56, 2.58, 2.58, 2.58, 2.59, 2.59]}, "next_atom_beyond_those_A": 3.45, "Voronoi_volume_A3": 12.5, "from_the_nearest_Cu_site_A": 0.04, "Bader_charge_e": 0.25}, "over_the_lowest_form_eV": {"r²SCAN": 0.11}}], "lowest_form_over_the_lowest_state_of_Zn_here_eV": {"r²SCAN": 0.0, "PBEsol": 0.0, "RPBE": 0.0}}, {"defect": "Zn in place of Cu, with one Cu vacancy", "searched": {"PET-MAD": {"starts": 102, "forms": 70, "paths": 286}, "r²SCAN": {"forms": 15, "paths": 14, "further_tops_looked_at": 20}}, "forms": [{"form": "A", "Zn": {"height_A": -2.56, "neighbours_A": {"Cu": [2.49, 2.52, 2.54, 2.54, 2.55, 2.56, 2.64, 2.64, 2.65]}, "next_atom_beyond_those_A": 3.22, "Voronoi_volume_A3": 15.3, "from_the_nearest_Cu_site_A": 0.2, "Bader_charge_e": 0.29}, "emptiest_Cu_site_before_it_was_emptied": {"height_A": -0.68, "neighbours_A": {"N": [2.01]}, "next_atom_beyond_those_A": 2.46, "Voronoi_volume_A3": 12.8}, "nearest_atom_to_that_site_now_A": 2.1, "Zn_to_that_A": 2.3, "over_the_lowest_form_eV": {"r²SCAN": 0.0}}, {"form": "B", "Zn": {"height_A": -2.7, "neighbours_A": {"Cu": [2.49, 2.5, 2.51, 2.52, 2.53, 2.54, 2.58, 2.58, 2.59]}, "next_atom_beyond_those_A": 3.49, "Voronoi_volume_A3": 14.9, "from_the_nearest_Cu_site_A": 0.1, "Bader_charge_e": 0.25}, "emptiest_Cu_site_before_it_was_emptied": {"height_A": -2.75, "neighbours_A": {"Cu": [2.49, 2.49, 2.51, 2.51, 2.51, 2.51, 2.51, 2.51, 2.52, 2.56]}, "next_atom_beyond_those_A": 3.47, "Voronoi_volume_A3": 13.0}, "nearest_atom_to_that_site_now_A": 2.42, "Zn_to_that_A": 2.42, "over_the_lowest_form_eV": {"r²SCAN": 0.07}}, {"form": "C", "Zn": {"height_A": -2.71, "neighbours_A": {"Cu": [2.48, 2.5, 2.51, 2.51, 2.54, 2.54, 2.54, 2.56, 2.65]}, "next_atom_beyond_those_A": 3.43, "Voronoi_volume_A3": 14.9, "from_the_nearest_Cu_site_A": 0.07, "Bader_charge_e": 0.25}, "emptiest_Cu_site_before_it_was_emptied": {"height_A": -2.75, "neighbours_A": {"Cu": [2.49, 2.49, 2.51, 2.51, 2.51, 2.51, 2.51, 2.51, 2.52, 2.56]}, "next_atom_beyond_those_A": 3.47, "Voronoi_volume_A3": 13.0}, "nearest_atom_to_that_site_now_A": 2.45, "Zn_to_that_A": 2.45, "over_the_lowest_form_eV": {"r²SCAN": 0.07}}, {"form": "D", "Zn": {"height_A": -0.78, "neighbours_A": {"N": [2.04], "Cu": [2.44, 2.49, 2.49, 2.61, 2.72, 2.78], "Si": [2.69]}, "next_atom_beyond_those_A": 3.08, "Voronoi_volume_A3": 15.4, "from_the_nearest_Cu_site_A": 0.12, "Bader_charge_e": 0.53}, "emptiest_Cu_site_before_it_was_emptied": {"height_A": -2.75, "neighbours_A": {"Cu": [2.49, 2.49, 2.51, 2.51, 2.51, 2.51, 2.51, 2.51, 2.52, 2.56]}, "next_atom_beyond_those_A": 3.47, "Voronoi_volume_A3": 13.0}, "nearest_atom_to_that_site_now_A": 2.39, "Zn_to_that_A": 2.39, "over_the_lowest_form_eV": {"r²SCAN": 0.1}}, {"form": "E", "Zn": {"height_A": -2.72, "neighbours_A": {"Cu": [2.48, 2.5, 2.51, 2.53, 2.53, 2.53, 2.55, 2.55, 2.56, 2.57, 2.58]}, "next_atom_beyond_those_A": 3.52, "Voronoi_volume_A3": 12.4, "from_the_nearest_Cu_site_A": 0.04, "Bader_charge_e": 0.21}, "emptiest_Cu_site_before_it_was_emptied": {"height_A": -2.75, "neighbours_A": {"Cu": [2.49, 2.49, 2.51, 2.51, 2.51, 2.51, 2.51, 2.51, 2.52, 2.56]}, "next_atom_beyond_those_A": 3.47, "Voronoi_volume_A3": 13.0}, "nearest_atom_to_that_site_now_A": 2.45, "Zn_to_that_A": 2.54, "over_the_lowest_form_eV": {"r²SCAN": 0.2}}, {"form": "F", "Zn": {"height_A": -0.74, "neighbours_A": {"N": [2.05], "Cu": [2.43, 2.45, 2.48, 2.62, 2.63, 2.67], "Si": [2.7]}, "next_atom_beyond_those_A": 3.1, "Voronoi_volume_A3": 13.7, "from_the_nearest_Cu_site_A": 0.1, "Bader_charge_e": 0.47}, "emptiest_Cu_site_before_it_was_emptied": {"height_A": -2.71, "neighbours_A": {"Cu": [2.5, 2.5, 2.51, 2.51, 2.52, 2.53, 2.53, 2.54, 2.54, 2.55, 2.55, 2.56]}, "next_atom_beyond_those_A": 3.55, "Voronoi_volume_A3": 11.4}, "nearest_atom_to_that_site_now_A": 2.42, "Zn_to_that_A": 2.48, "over_the_lowest_form_eV": {"r²SCAN": 0.42}}, {"form": "G", "Zn": {"height_A": -2.69, "neighbours_A": {"Cu": [2.5, 2.51, 2.51, 2.52, 2.53, 2.54, 2.54, 2.56, 2.61]}, "next_atom_beyond_those_A": 3.46, "Voronoi_volume_A3": 14.3, "from_the_nearest_Cu_site_A": 0.1, "Bader_charge_e": 0.24}, "emptiest_Cu_site_before_it_was_emptied": {"height_A": -2.71, "neighbours_A": {"Cu": [2.5, 2.5, 2.51, 2.51, 2.52, 2.53, 2.53, 2.54, 2.54, 2.55, 2.55, 2.56]}, "next_atom_beyond_those_A": 3.55, "Voronoi_volume_A3": 11.4}, "nearest_atom_to_that_site_now_A": 2.37, "Zn_to_that_A": 2.59, "over_the_lowest_form_eV": {"r²SCAN": 0.43}}], "lowest_form_over_the_lowest_state_of_Zn_here_eV": {"r²SCAN": 0.71, "PBEsol": 0.79, "RPBE": 0.58}, "main_hops": [{"hop": 1, "between_forms": ["A", "one that isn't listed"], "atoms_that_move_A": [["Cu", 2.43]], "Cu_at_the_top": {"height_A": -0.87, "neighbours_A": {"N": [1.84]}, "next_atom_beyond_those_A": 2.27, "Voronoi_volume_A3": 14.4, "Bader_charge_e": 0.27}, "top_over_the_lowest_form_eV": {"r²SCAN": 0.92}}, {"hop": 2, "between_forms": ["one that isn't listed", "one that isn't listed"], "atoms_that_move_A": [["Cu", 2.75]], "Cu_at_the_top": {"height_A": -0.49, "neighbours_A": {"N": [2.29, 2.6, 2.65], "Cu": [2.41, 2.42, 2.73, 2.84], "Zn": [2.43], "Si": [2.88]}, "next_atom_beyond_those_A": 3.16, "Voronoi_volume_A3": 14.7, "Bader_charge_e": 0.37}, "top_over_the_lowest_form_eV": {"r²SCAN": 0.93}}, {"hop": 3, "between_forms": ["E", "G"], "atoms_that_move_A": [["Zn", 2.57]], "Zn_at_the_top": {"height_A": -2.77, "neighbours_A": {"Cu": [2.33, 2.34, 2.37, 2.38, 2.65, 2.76, 2.76]}, "next_atom_beyond_those_A": 3.17, "Voronoi_volume_A3": 15.4, "Bader_charge_e": 0.29}, "top_over_its_two_ends_eV": {"r²SCAN": [0.73, 0.5]}, "top_over_the_lowest_form_eV": {"r²SCAN": 0.93}}, {"hop": 4, "between_forms": ["D", "F"], "atoms_that_move_A": [["Cu", 2.48]], "Cu_at_the_top": {"height_A": -2.79, "neighbours_A": {"Cu": [2.31, 2.37, 2.39, 2.61, 2.62, 2.72], "Zn": [2.35]}, "next_atom_beyond_those_A": 3.16, "Voronoi_volume_A3": 15.1, "Bader_charge_e": 0.05}, "top_over_its_two_ends_eV": {"r²SCAN": [0.84, 0.53]}, "top_over_the_lowest_form_eV": {"r²SCAN": 0.94}}], "lowest_route_along_[-101]": {"hops_in_a_repeat": 18, "repeat_A": {"[-101]": 3.79, "[1-21]": 6.57}, "highest_hop": 4, "migration_barrier_eV": {"r²SCAN": 0.94, "PBEsol": 1.0, "RPBE": 0.84}}, "lowest_route_along_[1-21]": {"hops_in_a_repeat": 18, "repeat_A": {"[-101]": 3.79, "[1-21]": 6.57}, "highest_hop": 4, "migration_barrier_eV": {"r²SCAN": 0.94, "PBEsol": 1.0, "RPBE": 0.84}}}, {"defect": "Zn as an interstitial, or on a site beside an interstitial Cu atom", "searched": {"PET-MAD": {"starts": 178, "forms": 28, "paths": 518}, "r²SCAN": {"forms": 16, "paths": 4, "further_tops_looked_at": 10}}, "forms": [{"form": "A", "Zn": {"height_A": -0.76, "neighbours_A": {"N": [2.05], "Cu": [2.46, 2.51, 2.54, 2.55, 2.61, 2.79], "Si": [2.72]}, "next_atom_beyond_those_A": 2.85, "Voronoi_volume_A3": 13.4, "from_the_nearest_Cu_site_A": 0.1, "Bader_charge_e": 0.52}, "Cu_atom_farthest_off_a_site": {"height_A": -1.19, "neighbours_A": {"N": [1.95], "Cu": [2.3, 2.31, 2.37], "Si": [2.56, 2.65]}, "next_atom_beyond_those_A": 2.67, "Voronoi_volume_A3": 12.7, "from_the_nearest_Cu_site_A": 2.09}, "Zn_to_that_A": 2.96, "host_atoms_well_off_their_sites": 1, "over_the_lowest_form_eV": {"r²SCAN": 0.0}}, {"form": "B", "Zn": {"height_A": -2.72, "neighbours_A": {"Cu": [2.52, 2.52, 2.54, 2.55, 2.55, 2.56, 2.57, 2.58, 2.6, 2.61, 2.68]}, "next_atom_beyond_those_A": 3.43, "Voronoi_volume_A3": 13.0, "from_the_nearest_Cu_site_A": 0.1, "Bader_charge_e": 0.25}, "Cu_atom_farthest_off_a_site": {"height_A": -1.21, "neighbours_A": {"N": [2.03], "Cu": [2.25, 2.31, 2.5, 2.55, 2.66], "Si": [2.25]}, "next_atom_beyond_those_A": 2.68, "Voronoi_volume_A3": 12.1, "from_the_nearest_Cu_site_A": 1.86}, "Zn_to_that_A": 2.68, "host_atoms_well_off_their_sites": 1, "over_the_lowest_form_eV": {"r²SCAN": 0.01}}, {"form": "C", "Zn": {"height_A": -2.67, "neighbours_A": {"Cu": [2.44, 2.51, 2.52, 2.54, 2.55, 2.55, 2.56, 2.6, 2.61, 2.61, 2.68]}, "next_atom_beyond_those_A": 3.38, "Voronoi_volume_A3": 12.8, "from_the_nearest_Cu_site_A": 0.1, "Bader_charge_e": 0.26}, "Cu_atom_farthest_off_a_site": {"height_A": -1.2, "neighbours_A": {"N": [2.01], "Cu": [2.25, 2.31, 2.51, 2.6, 2.63], "Si": [2.28]}, "next_atom_beyond_those_A": 2.68, "Voronoi_volume_A3": 12.2, "from_the_nearest_Cu_site_A": 1.87}, "Zn_to_that_A": 3.73, "host_atoms_well_off_their_sites": 1, "over_the_lowest_form_eV": {"r²SCAN": 0.06}}, {"form": "D", "Zn": {"height_A": -0.73, "neighbours_A": {"N": [2.03]}, "next_atom_beyond_those_A": 2.47, "Voronoi_volume_A3": 12.5, "from_the_nearest_Cu_site_A": 0.06, "Bader_charge_e": 0.41}, "Cu_atom_farthest_off_a_site": {"height_A": -1.18, "neighbours_A": {"N": [1.95], "Cu": [2.3, 2.33, 2.35]}, "next_atom_beyond_those_A": 2.6, "Voronoi_volume_A3": 12.6, "from_the_nearest_Cu_site_A": 2.1}, "Zn_to_that_A": 3.83, "host_atoms_well_off_their_sites": 1, "over_the_lowest_form_eV": {"r²SCAN": 0.1}}], "lowest_form_over_the_lowest_state_of_Zn_here_eV": {"r²SCAN": 0.58, "PBEsol": 0.55, "RPBE": 0.3}, "main_hops": [{"hop": 1, "between_forms": ["C", "D"], "atoms_that_move_A": [["Cu", 2.61], ["Zn", 2.45], ["Cu", 2.43]], "Zn_at_the_top": {"height_A": -2.22, "neighbours_A": {"Cu": [2.48, 2.5, 2.51, 2.52, 2.53, 2.71, 2.75, 2.87, 2.99, 3.05], "Si": [3.09]}, "next_atom_beyond_those_A": 3.21, "Voronoi_volume_A3": 15.3, "Bader_charge_e": 0.33}, "top_over_its_two_ends_eV": {"r²SCAN": [1.79, 1.75]}, "top_over_the_lowest_form_eV": {"r²SCAN": 1.85}}], "lowest_route_along_[-101]": {"hops_in_a_repeat": 14, "repeat_A": {"[-101]": 3.79, "[1-21]": 6.57}, "highest_hop": 1, "migration_barrier_eV": {"r²SCAN": 1.85, "PBEsol": 2.06, "RPBE": 1.41}}, "lowest_route_along_[1-21]": {"hops_in_a_repeat": 14, "repeat_A": {"[-101]": 3.79, "[1-21]": 6.57}, "highest_hop": 1, "migration_barrier_eV": {"r²SCAN": 1.85, "PBEsol": 2.06, "RPBE": 1.41}}}], "result": {"in the perfect crystal": {"carried_in_r²SCAN_by": "Zn in place of Cu, with one Cu vacancy", "activation_energy_eV": {"r²SCAN": 1.91, "PBEsol": 2.01, "RPBE": 1.64}}, "along [-101]": {"carried_in_r²SCAN_by": "Zn in place of Cu, with one Cu vacancy", "activation_energy_eV": {"r²SCAN": 1.65, "PBEsol": 1.79, "RPBE": 1.41}}, "along [1-21]": {"carried_in_r²SCAN_by": "Zn in place of Cu, with one Cu vacancy", "activation_energy_eV": {"r²SCAN": 1.65, "PBEsol": 1.79, "RPBE": 1.41}}, "segregation_energy_eV_negative_if_bound": {"r²SCAN": -0.11, "PBEsol": -0.13, "RPBE": -0.11}, "easiest_top_over_the_lowest_state_in_the_perfect_crystal_eV": {"r²SCAN": 1.54, "PBEsol": 1.66, "RPBE": 1.31}, "easiest_direction_less_the_perfect_crystal_eV": {"r²SCAN": -0.25, "PBEsol": -0.22, "RPBE": -0.23}, "agreement": "The methods agree on the sign. In r²SCAN, PBEsol and RPBE the activation energy is lower along the interface. They span 0.03 eV, or 12% of the largest.", "with_the_segregation_energy_counted": {"about": "That difference plus the segregation energy is the change in the activation energy of the flux of Zn, while it's dilute and in equilibrium with the perfect crystal. A strongly bound one soon fills its sites, and then gains less.", "easiest_direction_less_the_perfect_crystal_eV": {"r²SCAN": -0.37, "PBEsol": -0.35, "RPBE": -0.34}, "agreement": "The methods agree on the sign. In r²SCAN, PBEsol and RPBE that flux has a lower activation energy along the interface. They span 0.03 eV, or 8% of the largest."}, "log10_rates": {"about": "The common logarithm of (kT/h) exp(−E/kT), per second, with that activation energy as E. The prefactor is assumed, and entropies and correlation are left out, so it may be off by a few powers of ten.", "at_100_C": {"easiest direction": {"r²SCAN": -9.4, "PBEsol": -11.3, "RPBE": -6.2, "spread": 5.1}, "perfect crystal": {"r²SCAN": -12.9, "PBEsol": -14.3, "RPBE": -9.3, "spread": 5.0}}, "at_400_C": {"easiest direction": {"r²SCAN": 0.8, "PBEsol": -0.3, "RPBE": 2.6, "spread": 2.9}, "perfect crystal": {"r²SCAN": -1.2, "PBEsol": -1.9, "RPBE": 0.9, "spread": 2.8}}}}, "structures": {"of": "Zn in place of Cu, with one Cu vacancy, at the interface, relaxed in r²SCAN", "cell_A": [[7.5849, 0.0, 0.0], [-3.7924, 6.5687, 0.0], [0.0, 0.0, 25.8632]], "interface_at_z_A": 12.93, "symbols": "Si Si Si N N N N Si Si Si N N N N Cu Cu Cu Cu Cu Cu Cu Cu Cu Si Si Si N N N N Si Si Si N N N N Si Si Si N N N N Si Si Si N N N N Si Si Si N N N N Si Si Si N N N N Cu Cu Cu Cu Cu Cu Cu Cu Cu Cu Cu Cu Cu Cu Cu Cu Cu Cu Cu Cu Cu Cu Cu Cu Cu Cu Cu Cu Cu Cu Cu Cu Cu Cu Cu Cu Cu Cu Cu Cu Cu Cu Cu Cu Cu Cu Cu Cu Cu Zn", "lowest_form_A": [[0.22, 2.67, 22.4], [1.38, 5.42, 22.4], [-1.58, 5.06, 22.4], [0.01, 4.39, 22.44], [6.22, 1.98, 22.35], [2.78, 4.4, 22.35], [2.4, 0.21, 22.35], [3.6, 3.95, 23.8], [2.38, 1.15, 23.8], [5.42, 1.49, 23.8], [3.8, 2.2, 23.8], [-2.41, 4.61, 23.84], [1.02, 2.18, 23.84], [1.41, 6.37, 23.84], [2.53, 3.04, 25.83], [1.3, 5.21, 25.47], [3.7, 0.68, 25.83], [5.16, 2.87, 25.83], [3.75, 5.14, 25.85], [6.37, 0.77, 25.85], [0.07, 2.86, 25.47], [-1.35, 5.09, 25.47], [1.28, 0.68, 25.85], [0.21, 2.63, 13.6], [1.38, 5.47, 13.63], [-1.63, 5.02, 13.6], [0.01, 4.38, 13.45], [6.18, 2.05, 13.66], [2.76, 4.5, 13.67], [2.41, 0.18, 13.61], [3.57, 3.95, 15.06], [2.4, 1.16, 15.05], [5.34, 1.54, 15.09], [3.76, 2.22, 14.99], [-2.4, 4.6, 15.11], [1.0, 2.18, 15.09], [1.34, 6.39, 15.12], [0.19, 2.67, 16.54], [1.38, 5.42, 16.56], [-1.58, 5.08, 16.55], [0.0, 4.39, 16.52], [6.19, 1.97, 16.55], [2.79, 4.42, 16.55], [2.38, 0.24, 16.53], [3.59, 3.92, 17.99], [2.4, 1.17, 17.99], [5.37, 1.52, 18.0], [3.79, 2.2, 17.99], [-2.41, 4.62, 18.0], [1.0, 2.18, 18.0], [1.4, 6.36, 18.02], [0.2, 2.67, 19.46], [1.39, 5.42, 19.47], [-1.58, 5.07, 19.46], [0.0, 4.39, 19.47], [6.2, 1.97, 19.46], [2.79, 4.41, 19.46], [2.38, 0.23, 19.45], [3.6, 3.92, 20.9], [2.4, 1.17, 20.9], [5.38, 1.51, 20.91], [3.8, 2.2, 20.93], [-2.4, 4.62, 20.92], [1.01, 2.19, 20.92], [1.41, 6.36, 20.93], [3.8, 2.19, 1.99], [2.5, 4.41, 1.97], [1.26, 6.56, 1.95], [-1.21, 2.21, 1.97], [-2.51, 4.38, 1.96], [0.01, 0.0, 2.02], [1.27, 2.2, 1.95], [0.01, 4.38, 1.68], [-1.26, 6.52, 1.97], [5.08, 1.46, 4.02], [3.8, 3.66, 4.03], [2.53, 5.84, 4.04], [0.02, 1.47, 4.04], [-1.24, 3.66, 3.99], [-2.51, 5.83, 4.04], [2.53, 1.45, 4.02], [1.26, 3.66, 3.99], [0.02, 5.82, 3.99], [0.02, 2.92, 6.1], [-1.24, 5.1, 6.09], [1.27, 0.72, 6.09], [2.53, 2.92, 6.08], [1.27, 5.1, 6.1], [3.81, 0.72, 6.07], [5.08, 2.92, 6.07], [3.8, 5.11, 6.1], [6.34, 0.72, 6.09], [1.28, 2.17, 8.15], [0.02, 4.36, 8.18], [2.54, -0.01, 8.15], [3.81, 2.18, 8.12], [2.55, 4.37, 8.18], [5.08, -0.0, 8.14], [6.33, 2.17, 8.16], [-2.52, 4.38, 8.14], [0.01, -0.01, 8.18], [2.57, 1.45, 10.19], [0.02, 5.82, 10.18], [5.05, 1.45, 10.23], [3.82, 3.63, 10.22], [2.53, 5.83, 10.24], [0.0, 1.48, 10.24], [-1.26, 3.66, 10.19], [-2.5, 5.84, 10.27], [6.26, 0.63, 12.26], [5.12, 3.0, 12.25], [3.9, 5.09, 12.24], [1.22, 0.98, 12.22], [3.8, 0.6, 12.23], [1.29, 3.61, 10.37]], "top_of_the_easiest_route_A": [[0.22, 2.67, 22.4], [1.38, 5.42, 22.4], [-1.58, 5.06, 22.4], [0.01, 4.39, 22.44], [6.22, 1.98, 22.35], [2.78, 4.4, 22.35], [2.4, 0.21, 22.35], [3.6, 3.95, 23.8], [2.38, 1.15, 23.8], [5.42, 1.49, 23.8], [3.8, 2.2, 23.8], [-2.41, 4.61, 23.84], [1.02, 2.18, 23.84], [1.41, 6.37, 23.84], [2.53, 3.04, 25.83], [1.3, 5.21, 25.47], [3.7, 0.68, 25.83], [5.16, 2.87, 25.83], [3.75, 5.14, 25.85], [6.37, 0.77, 25.85], [0.07, 2.86, 25.47], [-1.35, 5.09, 25.47], [1.28, 0.68, 25.85], [0.28, 2.66, 13.62], [1.37, 5.53, 13.62], [-1.6, 5.02, 13.61], [0.04, 4.4, 13.49], [6.25, 2.04, 13.64], [2.76, 4.5, 13.68], [2.41, 0.18, 13.62], [3.6, 3.96, 15.08], [2.42, 1.16, 15.06], [5.39, 1.56, 15.07], [3.79, 2.23, 14.95], [-2.39, 4.61, 15.12], [1.04, 2.19, 15.12], [1.39, 6.41, 15.12], [0.21, 2.68, 16.56], [1.4, 5.44, 16.56], [-1.56, 5.09, 16.56], [0.02, 4.4, 16.52], [6.21, 1.99, 16.55], [2.8, 4.43, 16.55], [2.41, 0.24, 16.54], [3.61, 3.93, 18.0], [2.42, 1.18, 18.0], [5.39, 1.53, 18.0], [3.8, 2.21, 17.98], [-2.4, 4.63, 18.01], [1.01, 2.19, 18.01], [1.42, 6.37, 18.02], [0.21, 2.68, 19.47], [1.39, 5.43, 19.47], [-1.57, 5.08, 19.47], [0.01, 4.39, 19.47], [6.21, 1.97, 19.46], [2.8, 4.41, 19.46], [2.4, 0.23, 19.45], [3.61, 3.92, 20.91], [2.41, 1.17, 20.91], [5.38, 1.51, 20.91], [3.8, 2.2, 20.93], [-2.4, 4.62, 20.92], [1.01, 2.19, 20.92], [1.41, 6.36, 20.92], [3.79, 2.18, 1.98], [2.48, 4.4, 1.97], [1.25, 6.55, 1.95], [-1.23, 2.2, 1.97], [-2.52, 4.36, 1.95], [-0.0, -0.01, 2.01], [1.25, 2.19, 1.95], [-0.01, 4.37, 1.67], [-1.27, 6.51, 1.97], [5.05, 1.44, 4.02], [3.76, 3.63, 4.02], [2.5, 5.82, 4.04], [-0.01, 1.44, 4.03], [-1.27, 3.64, 3.98], [-2.55, 5.8, 4.02], [2.51, 1.43, 4.02], [1.22, 3.64, 3.98], [-0.02, 5.8, 4.0], [-0.06, 2.9, 6.05], [-1.28, 5.07, 6.08], [1.23, 0.66, 6.05], [2.48, 2.89, 6.07], [1.24, 5.07, 6.1], [3.77, 0.7, 6.08], [5.01, 2.89, 6.08], [3.76, 5.06, 6.09], [6.3, 0.69, 6.09], [1.13, 2.09, 8.02], [0.0, 4.33, 8.15], [2.5, -0.01, 8.16], [3.69, 2.16, 8.17], [2.48, 4.29, 8.23], [5.03, -0.04, 8.15], [6.23, 2.15, 8.13], [-2.54, 4.36, 8.14], [-0.05, -0.09, 8.15], [1.87, 2.61, 10.14], [-0.01, 5.81, 10.15], [4.92, 1.44, 10.22], [3.97, 3.7, 10.24], [2.45, 5.71, 10.27], [-0.16, 1.35, 10.16], [-1.16, 3.62, 10.14], [-2.46, 5.92, 10.23], [6.23, 0.61, 12.22], [5.24, 3.02, 12.22], [4.03, 5.23, 12.25], [1.26, 1.05, 12.14], [3.78, 0.6, 12.22], [2.65, 3.05, 12.32]]}, "notes_on_the_results": {"doubts": ["For Zn as an interstitial, or on a site beside an interstitial Cu atom, at the interface: its highest hop along [-101] moves 3 atoms at once, by 7.5 Å in all, in a cell only 7.6 Å wide, so its barrier may depend on that width.", "For Zn as an interstitial, or on a site beside an interstitial Cu atom, at the interface: its highest hop along [1-21] moves 3 atoms at once, by 7.5 Å in all, in a cell only 7.6 Å wide, so its barrier may depend on that width."]}, "run_times": ["search for forms and paths on the learned potential PET-MAD, 20 runs (107 to 117 atoms): 2 to 2,328 s each on 8 vCPUs (AMD EPYC, Intel Xeon).", "search for forms and paths on the learned potential PET-MAD, 2 runs (115 to 117 atoms): 503 to 3,397 s each on 16 vCPUs (AMD EPYC, Intel Xeon).", "force constants on the learned potential PET-MAD, from which DFT's optimiser starts, 19 runs (115 to 117 atoms): 36 to 148 s each on 8 vCPUs (AMD EPYC, Intel Xeon).", "r²SCAN relaxations of forms, paths and saddles in the DFT code, 23 runs (115 to 117 atoms): 9 to 213 s each on one H100.", "r²SCAN single point, with a search for lower electronic states, in the DFT code, 14 runs (107 to 117 atoms): 30 to 43 s each on one H100.", "PBEsol stresses of the perfect crystal, for its lattice, in the DFT code (1 atoms): 4 s on 16 vCPUs (AMD EPYC).", "PBEsol single point, with a search for lower electronic states, in the DFT code, 12 runs (107 to 117 atoms): 20 to 37 s each on one H100.", "RPBE stresses of the perfect crystal, for its lattice, in the DFT code (1 atoms): 5 s on 16 vCPUs (AMD EPYC).", "RPBE single point, with a search for lower electronic states, in the DFT code, 12 runs (107 to 117 atoms): 20 to 45 s each on one H100.", "r²SCAN single point, with a search for lower electronic states, in the DFT code, 12 runs (108 to 117 atoms): 585 to 874 s each on 16 vCPUs (AMD EPYC 9755, Intel Xeon, Intel Xeon 6975P-C, Intel Xeon Platinum 8488C).", "r²SCAN single point, with a search for lower electronic states, in the DFT code (116 atoms): 39 s on one H200.", "PBEsol single point, with a search for lower electronic states, in the DFT code (116 atoms): 24 s on one H200.", "RPBE single point, with a search for lower electronic states, in the DFT code (116 atoms): 19 s on one H200.", "r²SCAN relaxations of forms, paths and saddles in the DFT code, 11 runs (107 to 108 atoms): 97 to 584 s each on 8 vCPUs (AMD EPYC, AMD EPYC 9755)."]}